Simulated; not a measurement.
{"series": "Wet etching by HO₂⁻, as an oxidant, with 3 further water molecules: Ga(OH)₂(H₂O) bound to an element of group V", "what_changes": "the group that leaves", "about": "These values are gathered from the members' own records, and the series may have further members that aren't given here. A pair of members is compared in the methods that have both. The methods disagree on it if two put it in opposite orders, each by more than any stated margin, and it's otherwise too close to tell if one is within that margin. Signs are counted likewise. A percentage is null where the mean size is within the margin. Agreement between methods doesn't show that they're right.", "quantities": [{"quantity": "the free-energy barrier at 25 °C, in kJ/mol, as the largest rise from the separate reactants, their complex or an intermediate", "methods_and_checks": ["Each cluster is a free molecule, whose name gives the bond that breaks after a dash, or as atoms 1 and 2 of its SMILES, and one step's rate isn't a film's etch rate. The functionals' values are def2-TZVPD single points by PySCF 2.15.1, in SMD water unless another continuum is named, on B3LYP-D4's structures, which a learned potential proposed, and with B3LYP-D4's vibrations. Any CCSD(T) is Psi4 1.11's DLPNO, with MP2's correction to the basis limit and ωB97M-V's solvation. The separate reactants are the cluster alone, and the etchant with its waters, each at 1 mol/L but for water, which is pure. Every method's barrier is along the path whose top is the lowest found by ωB97M-V, though it may start from a minimum beside that path, and every method's highest free energy is on that same path, which needn't be the lowest by the other methods. These calculations missed their check against measurements. ωB97M-V's barriers are 13 kJ/mol (17%) off on average for molecules in water, and order 49 of 53 clearly different pairs rightly, but its differences are about as far off as the measured ones are large. Against films' etch rates it's 27 kJ/mol (30%) off for Si, Ge and their compounds, and 44 (54%) too low for metals' oxides. It orders only 24 of 35 clear pairs of films rightly, and wrongly makes nitride faster than silica in dilute HF, and Ge slower than Si in H₂O₂.", "A metal starts with at most four neighbours here, fewer than it has in many solids, and so may react far more easily than its film. Its levels include its uptake of water, which is taken to be fast, so they aren't like for like with a nonmetal's. It can take up only the case's own few waters, which it shares with any second metal, so it may still have too few.", "In our oxidations by peroxides, ωB97M-V is on average 14 kJ/mol (about 12% of the barrier) above CCSD(T) at 100 highest saddles whose O–O is over 1.7 Å, by up to 49, but on average level with it at 292 shorter ones. So a barrier with a long O–O is probably too high, and its choice between two mechanisms with unlike O–O lengths is unreliable.", "The products' complex is the lowest oxidised form that was found, which may lie further steps beyond the last saddle."], "members": [{"member": "Ga(OH)₂(H₂O)–PH₂", "note": "Oxidation in several steps.", "ωB97M-V": 112.1, "PBE0-D3(BJ)": 94.6, "r²SCAN-D4": 63.9, "LC-ωPBE-D3(BJ)": 129.0, "ωB97M-V in C-PCM": 122.6}, {"member": "Ga(OH)₂(H₂O)–AsH₂", "note": "Oxidation in several steps.", "ωB97M-V": 103.0, "PBE0-D3(BJ)": 84.9, "r²SCAN-D4": 56.6, "LC-ωPBE-D3(BJ)": 120.7, "ωB97M-V in C-PCM": 108.1}], "agreement": {"margin": 4.0, "all methods": {"on_each_member's_sign": {"agree": 2, "disagree": 0}, "on_each_pair's_order": {"agree": 1, "disagree": 0}}, "PBE0-D3(BJ) against ωB97M-V": {"on_each_member's_sign": {"agree": 2, "disagree": 0}, "on_each_pair's_order": {"agree": 1, "disagree": 0}, "mean_difference": -17.8, "mean_absolute_difference_as_percent_of_the_mean_size": 16.6, "mean_absolute_difference_in_changes_between_members_as_percent_of_their_mean_size": 6.6}, "r²SCAN-D4 against ωB97M-V": {"on_each_member's_sign": {"agree": 2, "disagree": 0}, "on_each_pair's_order": {"agree": 1, "disagree": 0}, "mean_difference": -47.3, "mean_absolute_difference_as_percent_of_the_mean_size": 44.0, "mean_absolute_difference_in_changes_between_members_as_percent_of_their_mean_size": 19.8}, "LC-ωPBE-D3(BJ) against ωB97M-V": {"on_each_member's_sign": {"agree": 2, "disagree": 0}, "on_each_pair's_order": {"agree": 1, "disagree": 0}, "mean_difference": 17.3, "mean_absolute_difference_as_percent_of_the_mean_size": 16.1, "mean_absolute_difference_in_changes_between_members_as_percent_of_their_mean_size": 8.8}, "ωB97M-V in C-PCM against ωB97M-V": {"on_each_member's_sign": {"agree": 2, "disagree": 0}, "on_each_pair's_order": {"agree": 1, "disagree": 0}, "mean_difference": 7.8, "mean_absolute_difference_as_percent_of_the_mean_size": 7.3, "mean_absolute_difference_in_changes_between_members_as_percent_of_their_mean_size": 59.3}}}, {"quantity": "the path's highest free energy above the separate reactants at 25 °C, in kJ/mol", "methods_and_checks": ["Each cluster is a free molecule, whose name gives the bond that breaks after a dash, or as atoms 1 and 2 of its SMILES, and one step's rate isn't a film's etch rate. The functionals' values are def2-TZVPD single points by PySCF 2.15.1, in SMD water unless another continuum is named, on B3LYP-D4's structures, which a learned potential proposed, and with B3LYP-D4's vibrations. Any CCSD(T) is Psi4 1.11's DLPNO, with MP2's correction to the basis limit and ωB97M-V's solvation. The separate reactants are the cluster alone, and the etchant with its waters, each at 1 mol/L but for water, which is pure. Every method's barrier is along the path whose top is the lowest found by ωB97M-V, though it may start from a minimum beside that path, and every method's highest free energy is on that same path, which needn't be the lowest by the other methods. These calculations missed their check against measurements. ωB97M-V's barriers are 13 kJ/mol (17%) off on average for molecules in water, and order 49 of 53 clearly different pairs rightly, but its differences are about as far off as the measured ones are large. Against films' etch rates it's 27 kJ/mol (30%) off for Si, Ge and their compounds, and 44 (54%) too low for metals' oxides. It orders only 24 of 35 clear pairs of films rightly, and wrongly makes nitride faster than silica in dilute HF, and Ge slower than Si in H₂O₂.", "A metal starts with at most four neighbours here, fewer than it has in many solids, and so may react far more easily than its film. Its levels include its uptake of water, which is taken to be fast, so they aren't like for like with a nonmetal's. It can take up only the case's own few waters, which it shares with any second metal, so it may still have too few.", "In our oxidations by peroxides, ωB97M-V is on average 14 kJ/mol (about 12% of the barrier) above CCSD(T) at 100 highest saddles whose O–O is over 1.7 Å, by up to 49, but on average level with it at 292 shorter ones. So a barrier with a long O–O is probably too high, and its choice between two mechanisms with unlike O–O lengths is unreliable.", "The products' complex is the lowest oxidised form that was found, which may lie further steps beyond the last saddle."], "members": [{"member": "Ga(OH)₂(H₂O)–PH₂", "ωB97M-V": 74.5, "PBE0-D3(BJ)": 50.9, "r²SCAN-D4": 17.0, "LC-ωPBE-D3(BJ)": 93.4, "ωB97M-V in C-PCM": 63.0}, {"member": "Ga(OH)₂(H₂O)–AsH₂", "ωB97M-V": 72.3, "PBE0-D3(BJ)": 49.3, "r²SCAN-D4": 17.5, "LC-ωPBE-D3(BJ)": 91.6, "ωB97M-V in C-PCM": 55.4}], "agreement": {"margin": 4.0, "all methods": {"on_each_member's_sign": {"agree": 2, "disagree": 0}, "on_each_pair's_order": {"agree": 0, "disagree": 0, "too_close_to_tell": 1}}, "PBE0-D3(BJ) against ωB97M-V": {"on_each_member's_sign": {"agree": 2, "disagree": 0}, "on_each_pair's_order": {"agree": 0, "disagree": 0, "too_close_to_tell": 1}, "mean_difference": -23.3, "mean_absolute_difference_as_percent_of_the_mean_size": 31.7, "mean_absolute_difference_in_changes_between_members_as_percent_of_their_mean_size": null}, "r²SCAN-D4 against ωB97M-V": {"on_each_member's_sign": {"agree": 2, "disagree": 0}, "on_each_pair's_order": {"agree": 0, "disagree": 0, "too_close_to_tell": 1}, "mean_difference": -56.1, "mean_absolute_difference_as_percent_of_the_mean_size": 76.5, "mean_absolute_difference_in_changes_between_members_as_percent_of_their_mean_size": null}, "LC-ωPBE-D3(BJ) against ωB97M-V": {"on_each_member's_sign": {"agree": 2, "disagree": 0}, "on_each_pair's_order": {"agree": 0, "disagree": 0, "too_close_to_tell": 1}, "mean_difference": 19.1, "mean_absolute_difference_as_percent_of_the_mean_size": 26.0, "mean_absolute_difference_in_changes_between_members_as_percent_of_their_mean_size": null}, "ωB97M-V in C-PCM against ωB97M-V": {"on_each_member's_sign": {"agree": 2, "disagree": 0}, "on_each_pair's_order": {"agree": 0, "disagree": 0, "too_close_to_tell": 1}, "mean_difference": -14.2, "mean_absolute_difference_as_percent_of_the_mean_size": 19.3, "mean_absolute_difference_in_changes_between_members_as_percent_of_their_mean_size": null}}}]}